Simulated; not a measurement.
{"material": "P3₁21 Te(10-10) on Fm-3m Cs₂PbCl₆(100)", "family": "junctions of semiconductors and insulators", "design": {"substrate": "Cs2PbCl6", "film": "Te", "fit": 1}, "method": "One abrupt interface between two stoichiometric slabs in vacuum, at 0 K, with the film strained to the substrate. Indices are on the axes of each space group's standard setting. Each crystal was relaxed beforehand in r²SCAN+rVV10 in VASP. The learned potential PET-MAD ranked its faces and endings, and with D3 chose the arrangement, and but for magnetic metals and some other magnets set the film's thinning and inner displacements and each slab's far face, which DFT holds as they are. r²SCAN+rVV10 in our DFT code (PAW, 480 eV, dipole correction) relaxed up to 6 Å on each side of the interface, and the same atoms of each slab alone, for up to three pairs of endings. The values are those of the pair with the highest work of separation less the cost of its two cuts, which is the potential's less what the bare slabs gain in DFT. Band edges are those of the unstrained bulk crystals in HSE06, plus any spin–orbit shift from r²SCAN in VASP, lined up by the atoms' potentials in each slab's middle, and followed to the interface along any field there.", "check_against_measurements": {"summary": "The valence offsets were compared with published measurements on 103 pairs, whatever face was measured, and the conduction offsets on 40, many of them derived from measured gaps. They were 0.91 and 0.93 eV off (root mean square). Half of the valence offsets were within 0.38 eV, but 19 missed by over 1 eV, and the worst by 3.9 eV. Sorted afterwards, those with a face that is said to be made neutral by a partly filled plane, or with a warning of a field, did no better than predicting no change, and those with a gap of over 6 eV were about 1.2 eV off. The work and the dipole are unchecked. About a fifth of the library was added after this comparison: most of its magnets, ordered alloys and semimetals, every crystal of over 24 atoms, and those with Pr, Nd or a noble gas.", "properties": {"valence offset": {"bar": "missed, with a mean error in a change of 0.92 eV, against a bar of 0.35 and 1.76 for predicting no change", "least_change_taken_as_resolved": "0.95 eV"}, "conduction offset": {"bar": "missed, with a mean error in a change of 0.70 eV, against a bar of 0.35 and 1.42 for predicting no change", "least_change_taken_as_resolved": "0.95 eV"}}}, "known_limit": "Our DFT code often warns that a k-mesh, which is shifted off Γ, lacks the crystal's symmetry. For 107 bulk crystals with that warning, the HSE06 gaps were within 0.1 eV of VASP's. Its effect on the slabs is untested.", "warnings": ["Nothing tests how far the two crystals would react in time, or whether this interface could be grown. Other faces, endings or oxygen contents can give very different values."], "caution": "Some of these results are doubtful; see the notes after them.", "substrate": {"formula": "Cs2PbCl6", "space_group": "Fm-3m", "lattice_lengths_A": [10.377, 10.377, 10.377], "face": "(100)", "cells_in_the_ending": 1, "outer_planes_before_relaxing": "CsCl, PbCl₄ at 2.6 Å (the cut goes through a plane of Cs₂Cl₂, and leaves it partly filled, with CsCl)", "on_the_relaxed_bare_face": "each element's outermost atom lies at a depth of 0.0 Å for Cl, 0.3 Å for Cs and 2.6 Å for Pb", "hse06_gap_eV": 2.42, "r2scan_rvv10_gap_without_spin_orbit_coupling_eV": 1.59, "spin_orbit_coupling_included": true, "bare_ionisation_energy_eV": 6.82, "bare_electron_affinity_eV": 4.39}, "film": {"formula": "Te", "space_group": "P3_121", "lattice_lengths_A": [4.467, 4.467, 5.95], "face": "(10-10)", "cells_in_the_ending": 1, "outer_planes_before_relaxing": "Te, Te at 1.0 Å, Te at 2.1 Å", "note": "The lattice lengths are the unstrained crystal's, and the bare levels the strained film's.", "hse06_gap_eV": 0.41, "r2scan_rvv10_gap_without_spin_orbit_coupling_eV": 0.34, "spin_orbit_coupling_included": true, "bare_ionisation_energy_eV": 4.87, "bare_electron_affinity_eV": 4.46}, "fit": "6 cells of Te(10-10) on 3 of Cs₂PbCl₆(100), with [1-21-3] along [011], in 161.5 Å² and 216 atoms; the film is strained by +4.2% and −2.8% in the plane and −1.2% along its normal", "values": {"valence_offset_eV": 2.11, "conduction_offset_eV": 0.1, "work_of_separation_J_per_m2": 0.13, "shortest_distance_across_A": 3.4, "interface_dipole_eV": 0.17, "alignment": "between types I and II, as the two conduction edges are nearly level"}, "standard_errors": {"valence_offset_eV": 0.2, "conduction_offset_eV": 0.2, "interface_dipole_eV": 0.2}, "definitions": {"valence_offset_eV": "The film's valence edge less the substrate's.", "conduction_offset_eV": "The film's conduction edge less the substrate's.", "work_of_separation_J_per_m2": "The energy to part the interface into two relaxed slabs, with the film still strained.", "shortest_distance_across_A": "The shortest distance between an atom of the substrate and one of the film.", "interface_dipole_eV": "How far joining raises the film's levels against the substrate's, from where a common vacuum level puts them.", "standard_errors": "Rough allowances for tied endings, a field in a slab, charge in r²SCAN's bands or a semimetal's gap on the k-mesh. They aren't statistical, and leave out the method's own error."}, "search": ["the learned potential PET-MAD, with D3's dispersion, relaxed 32 placings, and has a work of separation of 0.14 J/m² for this one", "Cs₂PbCl₆ ends, before relaxing and in one cell of its face, in CsCl, PbCl₄ at 2.6 Å (the cut goes through a plane of Cs₂Cl₂, and leaves it partly filled, with CsCl)", "Te ends, before relaxing and in one cell of its face, in Te, Te at 1.0 Å, Te at 2.1 Å", "Te is chiral, and the search may have laid it in either hand"], "other_endings": [], "bonding": "shortest distance across 3.40 Å (Te–Cl, the film's atom first); contacts within 1.17 times their covalent radii and 0.7 Å of both atoms' shortest: Te–Cs 3.1 per nm² at 3.83–4.46 Å", "structure": {"cell_A": [[7.337, 0.0, 0.0], [0.0, 22.012, 0.0], [0.0, 0.0, 60.48]], "symbols": "Cs Cl Pb Cl Cl Cl Cl Cl Cs Cs Cl Pb Cl Cl Cl Cl Cl Cs Cs Cl Pb Cl Cl Cl Cl Cl Cs Cs Cl Pb Cl Cl Cl Cl Cl Cs Cs Cl Pb Cl Cl Cl Cl Cl Cs Cs Cl Pb Cl Cl Cl Cl Cl Cs Cs Cl Pb Cl Cl Cl Cl Cl Cs Cs Cl Pb Cl Cl Cl Cl Cl Cs Cs Cl Pb Cl Cl Cl Cl Cl Cs Cs Cl Pb Cl Cl Cl Cl Cl Cs Cs Cl Pb Cl Cl Cl Cl Cl Cs Cs Cl Pb Cl Cl Cl Cl Cl Cs Te Te Te Te Te Te Te Te Te Te Te Te Te Te Te Te Te Te Te Te Te Te Te Te Te Te Te Te Te Te Te Te Te Te Te Te Te Te Te Te Te Te Te Te Te Te Te Te Te Te Te Te Te Te Te Te Te Te Te Te Te Te Te Te Te Te Te Te Te Te Te Te Te Te Te Te Te Te Te Te Te Te Te Te Te Te Te Te Te Te Te Te Te Te Te Te Te Te Te Te Te Te Te Te Te Te Te Te", "substrate_atoms": 108, "positions_from_the_learned_potential_A": [[3.66, 22.0, 8.2], [3.67, 3.66, 7.9], [3.67, 3.66, 10.46], [1.88, 5.46, 10.48], [5.45, 1.86, 10.48], [1.89, 1.86, 10.48], [5.45, 5.46, 10.47], [3.67, 3.67, 13.0], [0.01, 3.66, 13.07], [3.67, 7.33, 13.14], [7.34, 22.01, 13.17], [0.0, 0.0, 15.72], [5.54, 1.8, 15.72], [1.8, 5.54, 15.72], [5.54, 5.54, 15.72], [1.8, 1.8, 15.72], [-0.0, 7.34, 18.26], [3.67, -0.0, 18.31], [-0.0, 3.67, 18.31], [3.67, 3.67, 18.36], [3.67, 3.67, 20.91], [1.87, 5.47, 20.91], [5.47, 1.87, 20.91], [1.87, 1.87, 20.91], [5.47, 5.47, 20.91], [3.68, 3.68, 23.45], [0.02, 3.67, 23.46], [3.7, 7.35, 23.53], [0.03, 7.37, 23.63], [0.01, 22.0, 26.15], [5.58, 1.81, 26.14], [1.84, 5.59, 26.16], [5.58, 5.58, 26.15], [1.83, 1.77, 26.12], [7.33, 7.38, 28.79], [0.09, 3.68, 28.28], [3.66, 7.33, 8.2], [3.67, 11.0, 7.9], [3.67, 11.0, 10.46], [1.88, 12.8, 10.48], [5.45, 9.19, 10.48], [1.89, 9.2, 10.48], [5.45, 12.8, 10.47], [3.67, 11.0, 13.0], [0.01, 11.0, 13.07], [3.67, 14.67, 13.14], [7.34, 7.33, 13.17], [-0.0, 7.34, 15.72], [5.54, 9.14, 15.72], [1.8, 12.88, 15.72], [5.54, 12.88, 15.72], [1.8, 9.14, 15.72], [-0.0, 14.67, 18.26], [3.67, 7.34, 18.31], [-0.0, 11.01, 18.31], [3.67, 11.01, 18.36], [3.67, 11.01, 20.91], [1.87, 12.8, 20.91], [5.47, 9.21, 20.91], [1.87, 9.21, 20.91], [5.47, 12.8, 20.91], [3.67, 11.01, 23.45], [0.01, 11.02, 23.48], [3.66, 14.68, 23.53], [7.32, 14.67, 23.58], [0.04, 7.37, 26.17], [5.59, 9.17, 26.19], [1.8, 12.92, 26.14], [5.57, 12.86, 26.17], [1.86, 9.13, 26.19], [7.32, 14.76, 28.7], [0.12, 11.0, 28.41], [3.66, 14.67, 8.2], [3.67, 18.34, 7.9], [3.67, 18.34, 10.46], [1.88, 20.14, 10.48], [5.45, 16.53, 10.48], [1.89, 16.54, 10.48], [5.45, 20.14, 10.47], [3.67, 18.34, 13.0], [0.01, 18.34, 13.07], [3.67, 22.01, 13.14], [7.34, 14.67, 13.17], [-0.0, 14.67, 15.72], [5.54, 16.47, 15.72], [1.8, 20.21, 15.72], [5.54, 20.21, 15.72], [1.8, 16.47, 15.72], [0.0, -0.0, 18.26], [3.67, 14.67, 18.31], [-0.0, 18.34, 18.31], [3.67, 18.34, 18.36], [3.67, 18.34, 20.91], [1.87, 20.14, 20.91], [5.47, 16.54, 20.91], [1.87, 16.54, 20.91], [5.47, 20.14, 20.91], [3.66, 18.35, 23.45], [7.33, 18.35, 23.47], [3.68, 22.01, 23.53], [0.01, 22.01, 23.6], [7.32, 14.7, 26.12], [5.5, 16.47, 26.09], [1.77, 20.18, 26.16], [5.5, 20.26, 26.11], [1.74, 16.52, 26.13], [0.03, 21.97, 28.72], [7.16, 18.39, 28.36], [1.3, 2.22, 52.58], [2.06, 21.71, 51.69], [4.7, 21.94, 50.6], [0.36, 0.61, 48.69], [3.54, 1.7, 47.73], [3.73, 20.25, 46.68], [1.66, 2.48, 44.87], [2.32, 21.88, 43.91], [4.95, 0.07, 42.86], [0.44, 0.64, 41.05], [3.54, 1.7, 40.09], [3.73, 20.25, 39.03], [1.66, 2.48, 37.23], [2.32, 21.88, 36.27], [4.97, 0.11, 35.25], [0.56, 0.7, 33.35], [3.64, 1.85, 32.34], [3.93, 20.4, 31.3], [3.74, 5.89, 52.58], [4.5, 3.37, 51.69], [7.15, 3.6, 50.6], [2.81, 4.28, 48.69], [5.99, 5.37, 47.73], [6.18, 1.91, 46.68], [4.11, 6.15, 44.87], [4.77, 3.53, 43.91], [0.06, 3.74, 42.86], [2.89, 4.31, 41.05], [5.99, 5.37, 40.09], [6.18, 1.91, 39.03], [4.11, 6.15, 37.23], [4.77, 3.53, 36.27], [0.08, 3.78, 35.26], [3.0, 4.46, 33.37], [6.17, 5.48, 32.26], [6.28, 2.06, 31.51], [1.3, 13.23, 52.58], [2.06, 10.7, 51.69], [4.7, 10.94, 50.6], [0.36, 11.62, 48.69], [3.54, 12.7, 47.73], [3.73, 9.25, 46.68], [1.66, 13.48, 44.87], [2.32, 10.87, 43.91], [4.95, 11.08, 42.86], [0.44, 11.65, 41.05], [3.54, 12.7, 40.09], [3.73, 9.25, 39.03], [1.66, 13.48, 37.23], [2.32, 10.87, 36.27], [4.97, 11.12, 35.25], [0.57, 11.75, 33.39], [3.71, 12.83, 32.31], [3.91, 9.39, 31.28], [6.19, 9.56, 52.58], [6.95, 7.03, 51.69], [2.26, 7.27, 50.6], [5.25, 7.95, 48.69], [1.1, 9.03, 47.73], [1.28, 5.58, 46.68], [6.55, 9.82, 44.87], [7.21, 7.2, 43.91], [2.51, 7.41, 42.86], [5.33, 7.98, 41.05], [1.1, 9.03, 40.09], [1.28, 5.58, 39.03], [6.55, 9.82, 37.23], [7.21, 7.2, 36.27], [2.53, 7.45, 35.24], [5.47, 8.11, 33.25], [1.28, 9.21, 32.23], [1.48, 5.75, 31.38], [3.74, 16.9, 52.58], [4.5, 14.37, 51.69], [7.15, 14.61, 50.6], [2.81, 15.28, 48.69], [5.99, 16.37, 47.73], [6.18, 12.92, 46.68], [4.11, 17.15, 44.87], [4.77, 14.54, 43.91], [0.06, 14.75, 42.86], [2.89, 15.32, 41.05], [5.99, 16.37, 40.09], [6.18, 12.92, 39.03], [4.11, 17.15, 37.23], [4.77, 14.54, 36.27], [0.09, 14.79, 35.25], [3.08, 15.41, 33.42], [6.22, 16.53, 32.26], [6.35, 13.11, 31.48], [6.19, 20.57, 52.58], [6.95, 18.04, 51.69], [2.26, 18.28, 50.6], [5.25, 18.95, 48.69], [1.1, 20.04, 47.73], [1.28, 16.58, 46.68], [6.55, 20.82, 44.87], [7.21, 18.21, 43.91], [2.51, 18.42, 42.86], [5.33, 18.99, 41.05], [1.1, 20.04, 40.09], [1.28, 16.58, 39.03], [6.55, 20.82, 37.23], [7.21, 18.21, 36.27], [2.54, 18.45, 35.25], [5.49, 19.14, 33.28], [1.31, 20.12, 32.24], [1.55, 16.75, 31.47]], "relaxed_positions_A": [[3.66, 22.0, 8.2], [3.67, 3.66, 7.9], [3.67, 3.66, 10.46], [1.88, 5.46, 10.48], [5.45, 1.86, 10.48], [1.89, 1.86, 10.48], [5.45, 5.46, 10.47], [3.67, 3.67, 13.0], [0.01, 3.66, 13.07], [3.67, 7.33, 13.14], [7.34, 22.01, 13.17], [0.0, 0.0, 15.72], [5.54, 1.8, 15.72], [1.8, 5.54, 15.72], [5.54, 5.54, 15.72], [1.8, 1.8, 15.72], [0.0, 7.34, 18.26], [3.67, 0.0, 18.31], [0.0, 3.67, 18.31], [3.67, 3.67, 18.36], [3.67, 3.67, 20.91], [1.87, 5.47, 20.91], [5.47, 1.87, 20.91], [1.87, 1.87, 20.91], [5.47, 5.47, 20.91], [3.68, 3.68, 23.45], [0.01, 3.67, 23.48], [3.69, 7.35, 23.53], [0.02, 7.36, 23.6], [0.02, 22.0, 26.12], [5.58, 1.81, 26.1], [1.84, 5.58, 26.11], [5.57, 5.56, 26.12], [1.84, 1.77, 26.08], [7.34, 7.37, 28.75], [0.09, 3.67, 28.28], [3.66, 7.33, 8.2], [3.67, 11.0, 7.9], [3.67, 11.0, 10.46], [1.88, 12.8, 10.48], [5.45, 9.19, 10.48], [1.89, 9.2, 10.48], [5.45, 12.8, 10.47], [3.67, 11.0, 13.0], [0.01, 11.0, 13.07], [3.67, 14.67, 13.14], [7.34, 7.33, 13.17], [0.0, 7.34, 15.72], [5.54, 9.14, 15.72], [1.8, 12.88, 15.72], [5.54, 12.88, 15.72], [1.8, 9.14, 15.72], [0.0, 14.67, 18.26], [3.67, 7.34, 18.31], [0.0, 11.01, 18.31], [3.67, 11.01, 18.36], [3.67, 11.01, 20.91], [1.87, 12.8, 20.91], [5.47, 9.21, 20.91], [1.87, 9.21, 20.91], [5.47, 12.8, 20.91], [3.67, 11.01, 23.45], [0.01, 11.02, 23.49], [3.66, 14.68, 23.54], [7.33, 14.67, 23.56], [0.03, 7.36, 26.15], [5.58, 9.16, 26.15], [1.8, 12.91, 26.1], [5.56, 12.85, 26.12], [1.84, 9.14, 26.13], [7.31, 14.72, 28.68], [0.1, 10.99, 28.39], [3.66, 14.67, 8.2], [3.67, 18.34, 7.9], [3.67, 18.34, 10.46], [1.88, 20.14, 10.48], [5.45, 16.53, 10.48], [1.89, 16.54, 10.48], [5.45, 20.14, 10.47], [3.67, 18.34, 13.0], [0.01, 18.34, 13.07], [3.67, 22.01, 13.14], [7.34, 14.67, 13.17], [0.0, 14.67, 15.72], [5.54, 16.47, 15.72], [1.8, 20.21, 15.72], [5.54, 20.21, 15.72], [1.8, 16.47, 15.72], [0.0, 0.0, 18.26], [3.67, 14.67, 18.31], [0.0, 18.34, 18.31], [3.67, 18.34, 18.36], [3.67, 18.34, 20.91], [1.87, 20.14, 20.91], [5.47, 16.54, 20.91], [1.87, 16.54, 20.91], [5.47, 20.14, 20.91], [3.66, 18.34, 23.45], [7.33, 18.35, 23.47], [3.67, 22.01, 23.53], [0.01, 22.0, 23.58], [7.32, 14.69, 26.11], [5.49, 16.47, 26.07], [1.77, 20.16, 26.1], [5.51, 20.24, 26.09], [1.74, 16.52, 26.11], [0.04, 21.98, 28.69], [7.16, 18.39, 28.37], [1.34, 2.29, 52.5], [2.1, 21.77, 51.6], [4.74, 22.01, 50.51], [0.41, 0.68, 48.61], [3.59, 1.76, 47.65], [3.77, 20.32, 46.59], [1.71, 2.54, 44.78], [2.36, 21.94, 43.83], [5.0, 0.14, 42.77], [0.48, 0.71, 40.96], [3.59, 1.76, 40.01], [3.77, 20.32, 38.95], [1.71, 2.54, 37.14], [2.36, 21.94, 36.19], [5.04, 0.17, 35.17], [0.57, 0.74, 33.35], [3.58, 1.8, 32.41], [3.89, 20.37, 31.34], [3.78, 5.96, 52.5], [4.55, 3.43, 51.6], [7.19, 3.67, 50.51], [2.85, 4.34, 48.61], [6.03, 5.43, 47.65], [6.22, 1.98, 46.59], [4.15, 6.21, 44.78], [4.81, 3.6, 43.83], [0.1, 3.81, 42.77], [2.93, 4.38, 40.96], [6.03, 5.43, 40.01], [6.22, 1.98, 38.95], [4.15, 6.21, 37.14], [4.81, 3.6, 36.19], [0.15, 3.84, 35.17], [3.02, 4.47, 33.36], [6.11, 5.43, 32.33], [6.25, 2.0, 31.51], [1.34, 13.29, 52.5], [2.1, 10.77, 51.6], [4.74, 11.0, 50.51], [0.41, 11.68, 48.61], [3.59, 12.77, 47.65], [3.77, 9.31, 46.59], [1.71, 13.55, 44.78], [2.36, 10.94, 43.83], [5.0, 11.15, 42.77], [0.48, 11.72, 40.96], [3.59, 12.77, 40.01], [3.77, 9.31, 38.95], [1.71, 13.55, 37.14], [2.36, 10.94, 36.19], [5.04, 11.17, 35.16], [0.58, 11.78, 33.37], [3.65, 12.8, 32.39], [3.87, 9.33, 31.33], [6.23, 9.63, 52.5], [6.99, 7.1, 51.6], [2.3, 7.34, 50.51], [5.3, 8.01, 48.61], [1.14, 9.1, 47.65], [1.33, 5.64, 46.59], [6.6, 9.88, 44.78], [7.26, 7.27, 43.83], [2.55, 7.48, 42.77], [5.37, 8.05, 40.96], [1.14, 9.1, 40.01], [1.33, 5.64, 38.95], [6.6, 9.88, 37.14], [7.26, 7.27, 36.19], [2.6, 7.51, 35.17], [5.48, 8.11, 33.25], [1.21, 9.15, 32.3], [1.45, 5.72, 31.41], [3.78, 16.96, 52.5], [4.55, 14.44, 51.6], [7.19, 14.67, 50.51], [2.85, 15.35, 48.61], [6.03, 16.44, 47.65], [6.22, 12.98, 46.59], [4.15, 17.22, 44.78], [4.81, 14.6, 43.83], [0.1, 14.82, 42.77], [2.93, 15.38, 40.96], [6.03, 16.44, 40.01], [6.22, 12.98, 38.95], [4.15, 17.22, 37.14], [4.81, 14.6, 36.19], [0.16, 14.85, 35.18], [3.08, 15.45, 33.41], [6.15, 16.49, 32.34], [6.31, 13.09, 31.49], [6.23, 20.63, 52.5], [6.99, 18.11, 51.6], [2.3, 18.34, 50.51], [5.3, 19.02, 48.61], [1.14, 20.11, 47.65], [1.33, 16.65, 46.59], [6.6, 20.89, 44.78], [7.26, 18.27, 43.83], [2.55, 18.48, 42.77], [5.37, 19.05, 40.96], [1.14, 20.11, 40.01], [1.33, 16.65, 38.95], [6.6, 20.89, 37.14], [7.26, 18.27, 36.19], [2.6, 18.51, 35.16], [5.5, 19.16, 33.27], [1.24, 20.09, 32.32], [1.5, 16.7, 31.48]], "largest_force_eV_per_A": 0.025}, "notes_on_the_results": {"warnings": ["Cs₂PbCl₆'s bare levels, and so the dipole, are those of its partly filled plane, and may be far from a real surface's. So may the line-up, where the crystals hardly bond.", "The slab of Te carries a field, by which its levels are put 0.13 eV lower at the interface than in its middle. The values are less sure for that.", "In r²SCAN's narrower gaps the two crystals' bands overlap, so charge that passes between them may make the offsets too small."]}, "run_times": ["structure search with the learned potential PET-MAD and D3 (216 atoms): 324 s on 16 vCPUs (AMD EPYC).", "r²SCAN+rVV10 potentials and edges of a bulk crystal in our DFT code, 2 runs (3 to 9 atoms): 4 to 6 s each on 16 vCPUs (AMD EPYC).", "HSE06 band edges of a bulk crystal in our DFT code, 2 runs (3 to 9 atoms): 7 to 17 s each on 16 vCPUs (AMD EPYC, Intel Xeon).", "r²SCAN+rVV10 relaxation of a slab in our DFT code, 3 runs (108 to 216 atoms): 204 to 5,696 s each on 16 vCPUs (Intel Xeon).", "r²SCAN+rVV10 single point of a slab in our DFT code (216 atoms): 431 s on 60 vCPUs (Intel Xeon).", "r²SCAN+rVV10 single point of a slab in our DFT code, 2 runs (108 atoms): 122 to 269 s each on 16 vCPUs (Intel Xeon)."]}